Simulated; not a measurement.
{"formula": "Mg3TiPd2", "space_group": "Fd-3m", "property": "plasma frequency and Fermi velocity", "method": {"name": "r²SCAN", "program": "The DFT code and BoltzTraP2 26.3.1", "known_error": "In our tests on 28 metals, its plasma frequencies missed the measured ones by 13% in the median and were mostly too high, most of all in the magnets Fe and FeSn, at 1.7 and 2.6 times the measured."}, "notes": ["BoltzTraP2 interpolated the bands from 145 irreducible k-points. The sums over the Fermi surface are at 300 K, without spin–orbit coupling. The plasma frequency is Drude's, unscreened. All electrons are taken to have one mean free path λ, which isn't calculated. Correlations that make electrons heavier are left out."], "structure": {"origin_choice": 2, "cell": {"a": 11.988}, "sites": [["Mg", "48f", 0.4323, 0.125, 0.125], ["Ti", "16c", 0, 0, 0], ["Pd", "32e", 0.212, 0.212, 0.212]], "relaxed_in": "r²SCAN", "starting_structure": "a guess, made by putting other elements into another crystal's structure, and relaxing or resizing it with learned potentials"}, "values": {"plasma_frequency_eV": 2.63, "rms_fermi_velocity_1e5_m_per_s": 2.9, "resistivity_times_mean_free_path_1e-16_ohm_m2": 23.3}, "ground_state": {"method": "r²SCAN", "program": "dft", "energy_above_hull_meV_per_atom": 12, "magnetic_order": "none"}, "notes_on_the_results": {"notes": ["On their own k-mesh, these sums have 0.56 states per eV and atom at the Fermi level."]}, "run_times": {"this_property": ["r²SCAN single point with band energies, 7 runs (24 atoms, 5×5×5 k-mesh): from 12 s (bands at 16 k-points) to 2.0 min (bands at 320 k-points) on 16 vCPUs (Intel Xeon), summing to 5.9 min.", "BoltzTraP2, band interpolation and Boltzmann transport, 4 runs (24 atoms, 9 bands): from 3 s (56 irreducible k-points) to 4 s (145 irreducible k-points) on 4 vCPUs (AMD EPYC), summing to 15 s.", "Together these used 96 vCPU-minutes."]}}